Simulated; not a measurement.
{"reaction": "NbBr5 + Al(CH3)2Cl → NbBr4Cl + Al(CH3)2Br", "what": "Exchange of ligands in the gas: Br on Nb changes places with Cl on the Al of Al(CH3)2Cl.", "about": "One reaction of two uncharged molecules in the gas. The first is a precursor for atomic layer or chemical vapour deposition, a fragment of one or the product of its earlier exchanges, and the other a co-reactant, etchant, by-product or radical that it may meet. Such reactions run where doses overlap, and are only analogues of those on a surface. The reaction was listed by rule, so the same pair may react faster in another way, and its molecules may never have been made. Each is taken as a monomer, though some, such as BH3 and many of Al's, dimerise. Formulas show which atoms are joined, and no multiple bonds.", "method": {"program": "PySCF 2.15.1, in Gaussian basis sets with density fitting. Elements beyond Kr have scalar-relativistic core potentials, and lighter ones no relativity.", "search": "The learned potential OrbMol-v2 searched each molecule's shapes, conformers and spins. It sought the path from random guesses with the bonds half made, and by drawing the free molecules together, and followed each saddle down on both sides. Isomers of one complex are taken to interconvert freely.", "structures": "The lowest few forms of each molecule and the lowest path's saddles were relaxed in ωB97X-D3(BJ), in def2-TZVP with def2-SVP on C and H. So were that path's intermediates, and the reactants' complex and the deepest one where the potential binds them by over 34 kJ/mol, in one whole spin. That functional also gave the harmonic vibrations (by finite differences), the dipoles, the Mayer bond orders and the Hirshfeld charges, whose free atoms are spherical, spin-restricted Hartree–Fock ones.", "energies": "Single points on those structures in def2-TZVPD, with no counterpoise correction. ωB97M-V is the main method, and each molecule has the spin that is lowest in it. Open shells are unrestricted, and so is a singlet saddle, pair's complex or molecule with a partly filled d shell, where ωB97X-D3(BJ) finds that lower. Those states were tested for stability only in that functional, from which the others start. The d⁰ molecules of Cr, Ru and Os were tested too, unless a doubt says otherwise, but are taken as open shells only where all four functionals prefer that by 8 kJ/mol or more, since exact exchange favours it. Other singlet molecules are restricted and untested. r²SCAN has no exact exchange, and usually puts barriers too low. Spin–orbit coupling is left out, but for the levels of free O, OH and halogen atoms, which are from separate first-order PBE0 runs in our DFT code.", "CCSD(T)": "On restricted Hartree–Fock orbitals with a frozen core, in def2-TZVPP, plus MP2's change on going to def2-QZVPP. It isn't extrapolated to a complete basis. Transition metals' outer s and p shells, and the d shells of Ga to Br and In to I, are correlated in these valence bases with no counterpoise correction, which overbinds their saddles and complexes (by up to 26 kJ/mol, or 39%, in a few tests in MP2).", "thermal_terms": "Ideal gases at 1 bar, of rigid rotors with unscaled harmonic vibrations, each in one conformer. The entropy of modes under about 100 cm⁻¹ is damped by Grimme's formula. All the methods share these terms.", "rates": "Transition-state theory from the free reactants over each saddle, with Eckart's tunnelling. That is in series with their meeting, as hard spheres 5 Å across, and with the products' parting, by detailed balance with such a meeting (or for a single product, with its falling apart at kT/h). They're forward rates, in the limit of high pressure, with any complex in a steady state. An error of 10 kJ/mol changes one eightfold at 300 °C. The shared entropies' error can be tenfold too, and isn't in the spread."}, "known_errors": ["Against measurements on small molecules, ωB97M-V missed three of our five marks. Its reaction enthalpies are off by 7 kJ/mol on average (8%) in 27 cases with no transition metal, which passed, and by 20 (24%) in 14 with one, which missed. Its 16 rates of abstraction are off threefold on average, which passed. Its 12 other rates are off twentyfold, and their changes between like cases by 106%, which missed. The worst are its only two of transition metals: Ti(NMe2)4 with NH3 is ten million times too slow, for no known reason, and Fe(CO)4 with H2, which changes spin, 20,000 times too fast. Its 20 activation energies are off by 7 kJ/mol (42%), which missed. In that order CCSD(T), which lacks that Ti case, is off by 6%, 16%, elevenfold, eightfold and 21%. Four more cases have no calculated rate. Nearly all the rates are of silanes and germanes, and none is of Mo, W, Ru, Rh or Ir, nor of an exchange between centres, a silylation, an addition to an oxo or a transfer of O.", "In 47 random cases with a rate, most of them small, a separate search from other random starts gave one over ten times higher in 1 (2%), by 300,000 times, and over ten times lower in 2.", "DFT refines only the potential's lowest saddle for a stage, unless that fails. "], "molecules": {"NbBr5": {"spin": "singlet", "reacting_bonds": ["Nb–Br 2.45 Å, order 1.16"], "charges_e": ["Nb +0.61"], "dipole_D": 0.01, "symmetry_number": 6}, "Al(CH3)2Cl": {"spin": "singlet", "reacting_bonds": ["Al–Cl 2.11 Å, order 1.14"], "charges_e": ["Al +0.58"], "dipole_D": 2.18, "symmetry_number": 2}, "NbBr4Cl": {"spin": "singlet", "reacting_bonds": ["Nb–Cl 2.30 Å, order 1.14"], "charges_e": ["Nb +0.63"], "dipole_D": 0.11, "symmetry_number": 3}, "Al(CH3)2Br": {"spin": "singlet", "reacting_bonds": ["Al–Br 2.27 Å, order 1.12"], "charges_e": ["Al +0.55"], "dipole_D": 2.3, "symmetry_number": 2}}, "reaction_enthalpy_at_298_K_kJ_mol": {"ωB97M-V": -0.6, "PW6B95-D3(BJ)": 2.9, "PBE0-D3(BJ)": 1.2, "r²SCAN-D4": 0.4, "CCSD(T)": 2.8, "range": "3.5 kJ/mol, of values near zero", "signs": "too near zero to tell"}, "of_which_zero_point_kJ_mol": 0.4, "reaction_entropy_at_298_K_J_mol_K": 6.3, "ωB97M-V_reaction_free_energy_at_1_bar_kJ_mol": {"100 °C": -3.0, "200 °C": -3.9, "300 °C": -4.7, "400 °C": -5.6}, "paths": [{"whole_spin": "singlet", "tries": 64, "path": "The lowest found. A lower one may exist.", "stages": [{"no_barrier": "On the potential the free reactants can fall together into an intermediate with both the old and the new bonds with no barrier. ωB97X-D3(BJ) single points at 23 places on that approach, from +7 to -122 kJ/mol over those molecules in their lowest spins, show none over 4 kJ/mol, though one between two of them wouldn't show, and that functional and basis tend to bind more than ωB97M-V does."}, {"no_barrier": "On the potential the free products can fall together into an intermediate with both the old and the new bonds with no barrier. ωB97X-D3(BJ) single points at 22 places on that approach, from +2 to -126 kJ/mol over those molecules in their lowest spins, show none over 4 kJ/mol, though one between two of them wouldn't show, and that functional and basis tend to bind more than ωB97M-V does."}], "lowest_complexes_found": [{"what": "an intermediate with both the old and the new bonds", "enthalpy_over_the_free_reactants_at_298_K_kJ_mol": {"ωB97M-V": -89.0, "PW6B95-D3(BJ)": -94.5, "PBE0-D3(BJ)": -89.9, "r²SCAN-D4": -81.0, "range": "13.5 kJ/mol, 15% of their mean size", "signs": "agree"}, "entropy_at_298_K_J_mol_K": -184.4, "parting": ["Nb–Br 2.69 Å, order 0.67", "Al–Cl 2.29 Å, order 0.59"], "forming": ["Nb–Cl 2.56 Å, order 0.63", "Al–Br 2.45 Å, order 0.55"], "charge_on_the_first_reactants_atoms_e": 0.09}, {"what": "the products' complex", "enthalpy_over_the_free_reactants_at_298_K_kJ_mol": {"ωB97M-V": -87.2, "PW6B95-D3(BJ)": -90.3, "PBE0-D3(BJ)": -87.4, "r²SCAN-D4": -77.2, "range": "13.1 kJ/mol, 15% of their mean size", "signs": "agree"}, "entropy_at_298_K_J_mol_K": -179.7, "parting": ["Nb–Br 2.70 Å, order 0.66", "Al–Cl 4.04 Å, order 0.00"], "forming": ["Nb–Cl 2.29 Å, order 1.22", "Al–Br 2.44 Å, order 0.56"], "other_bonds_between_the_two": ["Br–Al 2.45 Å, order 0.56"], "charge_on_the_first_reactants_atoms_e": 0.13}, {"what": "the reactants' complex", "enthalpy_over_the_free_reactants_at_298_K_kJ_mol": {"ωB97M-V": -35.1, "PW6B95-D3(BJ)": -39.3, "PBE0-D3(BJ)": -38.3, "r²SCAN-D4": -33.5, "range": "5.8 kJ/mol, 16% of their mean size", "signs": "agree"}, "entropy_at_298_K_J_mol_K": -169.8, "parting": ["Nb–Br 2.56 Å, order 0.86", "Al–Cl 2.14 Å, order 1.04"], "forming": ["Nb–Cl 4.83 Å, order 0.00", "Al–Br 2.65 Å, order 0.35"], "charge_on_the_first_reactants_atoms_e": 0.29}]}], "rates": {"no_saddle": "The methods enter only by the reaction's free energy, so their agreement says nothing of the rate's error.", "°C": [100, 200, 300, 400], "log10_rate_constant_cm3_per_molecule_and_s": {"ωB97M-V": [-9.8, -9.7, -9.7, -9.6], "PW6B95-D3(BJ)": [-10.0, -9.9, -9.8, -9.7], "PBE0-D3(BJ)": [-9.9, -9.8, -9.7, -9.7], "r²SCAN-D4": [-9.8, -9.7, -9.7, -9.7], "CCSD(T)": [-10.0, -9.9, -9.8, -9.7], "range": [0.2, 0.2, 0.1, 0.1]}, "ωB97M-V_log10_chance_per_collision": [-0.2, -0.2, -0.2, -0.2], "ωB97M-V_limited_at_300_°C_by": "the reactants' meeting, so this is only a ceiling, and the need to line up can make the real rate far lower"}, "run_times": ["search over shapes, conformers and spins, with the learned potential OrbMol-v2, 4 runs (6 to 10 atoms): 20 to 28 s each on 4 vCPUs (AMD EPYC, Intel Xeon).", "ωB97X-D3(BJ) relaxations and vibrations, and single points in four functionals, in PySCF, 2 runs (6 atoms): 955 to 1,938 s each on 8 vCPUs (AMD EPYC).", "ωB97X-D3(BJ) relaxations and vibrations, and single points in four functionals, in PySCF, 2 runs (10 atoms): 141 to 243 s each on 4 vCPUs (AMD EPYC).", "search for a reaction's path, with the learned potential OrbMol-v2 (16 atoms): 598 s on 16 vCPUs (AMD EPYC).", "ωB97X-D3(BJ) single points along a path, in PySCF, 2 runs (16 atoms): 1,075 to 1,163 s each on 16 vCPUs (Intel Xeon).", "ωB97X-D3(BJ) relaxation of a complex, its vibrations, and single points in four functionals, in PySCF, 3 runs (16 atoms): 4,721 to 6,388 s each on 16 vCPUs (AMD EPYC).", "CCSD(T) in a triple-zeta basis, and MP2 in that and a quadruple-zeta one, in PySCF (6 atoms): 1,318 s on 32 vCPUs (AMD EPYC).", "CCSD(T) in a triple-zeta basis, and MP2 in that and a quadruple-zeta one, in PySCF, 2 runs (10 atoms): 167 to 348 s each on 8 vCPUs (AMD EPYC).", "CCSD(T) in a triple-zeta basis, and MP2 in that and a quadruple-zeta one, in PySCF (6 atoms): 2,102 s on 16 vCPUs (AMD EPYC)."]}